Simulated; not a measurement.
{"series": "Adsorption of the compounds MCl4 on hydroxylated monoclinic HfO₂(001), with 7.6 bridging OH per nm²", "what_changes": "the central atom M", "about": "These values are gathered from the members' own records, and the series may have further members that aren't given here. A pair of members is compared in the methods that have both. The methods disagree on it if two put it in opposite orders, each by more than any stated margin, and it's otherwise too close to tell if one is within that margin. Signs are counted likewise. A percentage is null where the mean size is within the margin. Agreement between methods doesn't show that they're right.", "quantities": [{"quantity": "adsorption energy, in eV", "methods_and_checks": ["Plane-wave PAW DFT, with one adsorbate in a periodic slab's cell. A learned potential proposed the poses, r²SCAN+rVV10 relaxed the best, and the other functionals took its lowest structure, which they relaxed again on metals and left as it was elsewhere, so another form may be lower in them. Each value is for the lowest structure found in which the adsorbate stays whole, counted from the clean slab and the free adsorbate, and is negative for binding. A member that reacted in every start, or in effect in its lowest structure, is missing. Reactions weren't searched for and no barrier was calculated, so a member with no remark on a lower product may be only metastable too. Members can also differ in their cell, as each one's coverage shows, and unlike surfaces in their slab's thickness and in how fully they're ended."], "members": [{"member": "SiCl4", "note": "0.9 per nm²; Si bonded to the surface's O at 1.64 Å, hydrogen-bonded; its class is unchecked against measurements", "r²SCAN+rVV10": -1.7, "rev-vdW-DF2": -1.37, "RPBE-D3": -1.08, "HSE06-D3": -1.89, "ωB97M-V": -1.84}, {"member": "TiCl4", "note": "0.9 per nm²; Ti bonded to the surface's O at 1.90 Å, hydrogen-bonded; its class is unchecked against measurements", "r²SCAN+rVV10": -2.17, "rev-vdW-DF2": -1.72, "RPBE-D3": -1.48, "HSE06-D3": -2.4, "ωB97M-V": -2.3}, {"member": "ZrCl4", "note": "0.9 per nm²; Zr bonded to the surface's O at 2.06 Å, hydrogen-bonded; its class is unchecked against measurements", "r²SCAN+rVV10": -2.86, "rev-vdW-DF2": -2.39, "RPBE-D3": -1.97, "HSE06-D3": -3.1, "ωB97M-V": -3.11}, {"member": "HfCl4", "note": "0.9 per nm²; Hf bonded to the surface's O at 2.05 Å, hydrogen-bonded, with 1 Hf–Cl bond much stretched; its class is unchecked against measurements; its own record has a doubt", "r²SCAN+rVV10": -2.85, "rev-vdW-DF2": -2.35, "RPBE-D3": -1.93, "HSE06-D3": -3.06, "ωB97M-V": -3.08}], "agreement": {"margin": 0.05, "all methods": {"on_each_member's_sign": {"agree": 4, "disagree": 0}, "on_each_pair's_order": {"agree": 5, "disagree": 0, "too_close_to_tell": 1}}, "rev-vdW-DF2 against r²SCAN+rVV10": {"on_each_member's_sign": {"agree": 4, "disagree": 0}, "on_each_pair's_order": {"agree": 5, "disagree": 0, "too_close_to_tell": 1}, "mean_difference": 0.437, "mean_absolute_difference_as_percent_of_the_mean_size": 18.3, "mean_absolute_difference_in_changes_between_members_as_percent_of_their_mean_size": 12.7}, "RPBE-D3 against r²SCAN+rVV10": {"on_each_member's_sign": {"agree": 4, "disagree": 0}, "on_each_pair's_order": {"agree": 5, "disagree": 0, "too_close_to_tell": 1}, "mean_difference": 0.78, "mean_absolute_difference_as_percent_of_the_mean_size": 32.6, "mean_absolute_difference_in_changes_between_members_as_percent_of_their_mean_size": 26.4}, "HSE06-D3 against r²SCAN+rVV10": {"on_each_member's_sign": {"agree": 4, "disagree": 0}, "on_each_pair's_order": {"agree": 5, "disagree": 0, "too_close_to_tell": 1}, "mean_difference": -0.218, "mean_absolute_difference_as_percent_of_the_mean_size": 9.1, "mean_absolute_difference_in_changes_between_members_as_percent_of_their_mean_size": 4.1}, "ωB97M-V against r²SCAN+rVV10": {"on_each_member's_sign": {"agree": 4, "disagree": 0}, "on_each_pair's_order": {"agree": 5, "disagree": 0, "too_close_to_tell": 1}, "mean_difference": -0.188, "mean_absolute_difference_as_percent_of_the_mean_size": 7.8, "mean_absolute_difference_in_changes_between_members_as_percent_of_their_mean_size": 10.8}}}]}